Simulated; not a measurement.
{"formula": "K2Gd4Cu4S9", "space_group": "C2/m", "property": "band gap", "method": {"name": "HSE06, without phonons or spin–orbit coupling", "program": "dft", "known_error": "In our tests on 80 compounds of Cu or Ag, HSE06 missed the measured gap by 0.35 eV on average, and was usually too narrow."}, "notes": ["HSE06 with spin–orbit coupling isn't set up here for magnets.", "Coordinates of k are in the reciprocal axes of the conventional cell.", "The remaining notes are on the crystal's structure and ground state.", "r²SCAN can choose the wrong magnetic order, or give one to a crystal that really has none."], "values": {"band_gap_eV": 1.73, "gap_type": "indirect", "valence_top_at": "Γ", "conduction_bottom_at": "zone-boundary point k = (1, 0, 0)", "least_direct_gap_eV": 1.97, "least_direct_gap_at": "zone-boundary point k = (1, 0, 0)", "band_gap_with_spin_orbit_eV": null}, "structure": {"cell": {"a": 13.771, "b": 3.967, "c": 16, "beta": 109.73}, "sites": [["K", "4i", 0.0272, 0, 0.7687], ["Gd", "4i", 0.234, 0, 0.6047], ["Gd", "4i", 0.345, 0, 0.9463], ["Cu", "4i", 0.2465, 0, 0.2281], ["Cu", "4i", 0.4325, 0, 0.5397], ["S", "2a", 0, 0, 0], ["S", "4i", 0.1347, 0, 0.4249], ["S", "4i", 0.3016, 0, 0.1052], ["S", "4i", 0.3476, 0, 0.7788], ["S", "4i", 0.3908, 0, 0.3733]], "relaxed_in": "r²SCAN", "starting_structure": "a guess, made by putting other elements into another crystal's structure, and relaxing or resizing it with learned potentials"}, "ground_state": {"method": "r²SCAN", "program": "dft", "energy_above_hull_meV_per_atom": 7, "band_gap_eV": 1.04, "magnetic_order": "antiferromagnetic"}, "run_times": {"this_property": ["HSE06 single point with band energies (19 atoms, 24 k-points, bands at 3 k-points, spin-polarised): 3.0 min on 16 vCPUs (Intel Xeon)."]}}